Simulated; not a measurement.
{"reaction": "Mo(CH2CHCH2)4 + AlCl3 → Mo(CH2CHCH2)3Cl + Al(CH2CHCH2)Cl2", "what": "Exchange of ligands in the gas: CH2CHCH2 on Mo changes places with Cl on the Al of AlCl3.", "abbreviations": {"CH2CHCH2": "allyl"}, "about": "One reaction of two uncharged molecules in the gas. The first is a precursor for atomic layer or chemical vapour deposition, a fragment of one or the product of its earlier exchanges, and the other a co-reactant, etchant, by-product or radical that it may meet. Such reactions run where doses overlap, and are only analogues of those on a surface. The reaction was listed by rule, so the same pair may react faster in another way, and its molecules may never have been made. Each is taken as a monomer, though some, such as BH3 and many of Al's, dimerise. Formulas show which atoms are joined, and no multiple bonds.", "method": {"program": "PySCF 2.15.1, in Gaussian basis sets with density fitting. Elements beyond Kr have scalar-relativistic core potentials, and lighter ones no relativity.", "search": "The learned potential OrbMol-v2 searched each molecule's shapes, conformers and spins. It sought the path from random guesses with the bonds half made, and by drawing the free molecules together, and followed each saddle down on both sides. Isomers of one complex are taken to interconvert freely.", "structures": "The lowest few forms of each molecule and the lowest path's saddles were relaxed in ωB97X-D3(BJ), in def2-TZVP with def2-SVP on C and H. So were that path's intermediates, and the reactants' complex and the deepest one where the potential binds them by over 34 kJ/mol, in one whole spin. That functional also gave the harmonic vibrations (by finite differences), the dipoles, the Mayer bond orders and the Hirshfeld charges, whose free atoms are spherical, spin-restricted Hartree–Fock ones.", "energies": "Single points on those structures in def2-TZVPD, with no counterpoise correction. ωB97M-V is the main method, and each molecule has the spin that is lowest in it. Open shells are unrestricted, and so is a singlet saddle, pair's complex or molecule with a partly filled d shell, where ωB97X-D3(BJ) finds that lower. Those states were tested for stability only in that functional, from which the others start. The d⁰ molecules of Cr, Ru and Os were tested too, unless a doubt says otherwise, but are taken as open shells only where all four functionals prefer that by 8 kJ/mol or more, since exact exchange favours it. Other singlet molecules are restricted and untested. r²SCAN has no exact exchange, and usually puts barriers too low. Spin–orbit coupling is left out, but for the levels of free O, OH and halogen atoms, which are from separate first-order PBE0 runs in our DFT code.", "thermal_terms": "Ideal gases at 1 bar, of rigid rotors with unscaled harmonic vibrations, each in one conformer. The entropy of modes under about 100 cm⁻¹ is damped by Grimme's formula. All the methods share these terms.", "rates": "Transition-state theory from the free reactants over each saddle, with Eckart's tunnelling. That is in series with their meeting, as hard spheres 5 Å across, and with the products' parting, by detailed balance with such a meeting (or for a single product, with its falling apart at kT/h). They're forward rates, in the limit of high pressure, with any complex in a steady state. An error of 10 kJ/mol changes one eightfold at 300 °C. The shared entropies' error can be tenfold too, and isn't in the spread."}, "known_errors": ["Against measurements on small molecules, ωB97M-V missed three of our five marks. Its reaction enthalpies are off by 7 kJ/mol on average (8%) in 27 cases with no transition metal, which passed, and by 20 (24%) in 14 with one, which missed. Its 16 rates of abstraction are off threefold on average, which passed. Its 12 other rates are off twentyfold, and their changes between like cases by 106%, which missed. The worst are its only two of transition metals: Ti(NMe2)4 with NH3 is ten million times too slow, for no known reason, and Fe(CO)4 with H2, which changes spin, 20,000 times too fast. Its 20 activation energies are off by 7 kJ/mol (42%), which missed. In that order CCSD(T), which lacks that Ti case, is off by 6%, 16%, elevenfold, eightfold and 21%. Four more cases have no calculated rate. Nearly all the rates are of silanes and germanes, and none is of Mo, W, Ru, Rh or Ir, nor of an exchange between centres, a silylation, an addition to an oxo or a transfer of O.", "In 47 random cases with a rate, most of them small, a separate search from other random starts gave one over ten times higher in 1 (2%), by 300,000 times, and over ten times lower in 2.", "DFT refines only the potential's lowest saddle for a stage, unless that fails. "], "molecules": {"Mo(CH2CHCH2)4": {"spin": "singlet", "reacting_bonds": ["Mo–C 2.29 Å, order 0.52; summed over that group's 3 donor atoms, 1.93"], "charges_e": ["Mo +0.48"], "dipole_D": 0.01, "symmetry_number": 4}, "AlCl3": {"spin": "singlet", "reacting_bonds": ["Al–Cl 2.07 Å, order 1.27"], "charges_e": ["Al +0.54"], "dipole_D": 0.0, "symmetry_number": 6}, "Mo(CH2CHCH2)3Cl": {"spin": "singlet", "reacting_bonds": ["Mo–Cl 2.39 Å, order 0.99"], "charges_e": ["Mo +0.54"], "dipole_D": 3.99, "symmetry_number": 1}, "Al(CH2CHCH2)Cl2": {"spin": "singlet", "reacting_bonds": ["Al–C 1.94 Å, order 1.01; summed over that group's 3 donor atoms, 1.52"], "charges_e": ["Al +0.48"], "dipole_D": 2.8, "symmetry_number": 1}}, "reaction_enthalpy_at_298_K_kJ_mol": {"ωB97M-V": 68.9, "PW6B95-D3(BJ)": 76.4, "PBE0-D3(BJ)": 65.9, "r²SCAN-D4": 64.0, "range": "12.4 kJ/mol, 18% of their mean size", "signs": "agree"}, "of_which_zero_point_kJ_mol": -11.0, "reaction_entropy_at_298_K_J_mol_K": 69.5, "ωB97M-V_reaction_free_energy_at_1_bar_kJ_mol": {"100 °C": 43.6, "200 °C": 37.6, "300 °C": 31.6, "400 °C": 25.6}, "paths": [{"whole_spin": "singlet", "tries": 100, "path": "The lowest found. A lower one may exist.", "stages": [{"no_saddle_in_DFT": "The potential has one between the reactants' complex and an intermediate with both the old and the new bonds. DFT converged one from it, but its descents didn't reach those minima.", "electronic_energy_of_the_potentials_saddle_over_the_free_reactants_kJ_mol": {"ωB97M-V": -17.6, "PW6B95-D3(BJ)": -15.7, "PBE0-D3(BJ)": -27.9, "r²SCAN-D4": -25.2, "range": "12.2 kJ/mol, 56% of their mean size", "signs": "agree"}}, {"no_barrier": "On the potential the free products can fall together into an intermediate with both the old and the new bonds with no barrier. ωB97X-D3(BJ) single points at 16 places on that approach, from +13 to -107 kJ/mol over those molecules in their lowest spins, show none over 4 kJ/mol, though one between two of them wouldn't show, and that functional and basis tend to bind more than ωB97M-V does."}], "lowest_complexes_found": [{"what": "the reactants' complex", "enthalpy_over_the_free_reactants_at_298_K_kJ_mol": {"ωB97M-V": -75.8, "PW6B95-D3(BJ)": -77.6, "PBE0-D3(BJ)": -82.2, "r²SCAN-D4": -77.4, "range": "6.4 kJ/mol, 8% of their mean size", "signs": "agree"}, "entropy_at_298_K_J_mol_K": -155.8, "parting": ["Mo–C 2.26 Å, order 0.54; summed over that group's 3 donor atoms, 1.61", "Al–Cl 2.11 Å, order 1.13"], "forming": ["Mo–Cl 5.13 Å, order 0.00", "Al–C 2.16 Å, order 0.51; summed over that group's 3 donor atoms, 0.61"], "charge_on_the_first_reactants_atoms_e": 0.36}]}], "rates": {"no_saddle": "The methods enter only by the reaction's free energy, so their agreement says nothing of the rate's error.", "°C": [100, 200, 300, 400], "log10_rate_constant_cm3_per_molecule_and_s": {"ωB97M-V": [-15.7, -13.7, -12.4, -11.5], "PW6B95-D3(BJ)": [-16.8, -14.6, -13.1, -12.1], "PBE0-D3(BJ)": [-15.3, -13.4, -12.1, -11.3], "r²SCAN-D4": [-15.1, -13.2, -12.0, -11.1], "range": [1.7, 1.4, 1.1, 1.0]}, "ωB97M-V_log10_chance_per_collision": [-6.1, -4.2, -2.9, -2.0], "ωB97M-V_limited_at_300_°C_by": "the products' parting, so this is only a ceiling, and the need to line up can make the real rate far lower"}, "doubts": ["Some of these results are doubtful; see the notes after them."], "notes_on_the_results": {"doubts": ["A stage of the singlet path has no saddle in DFT, and its rate takes that stage to be no bottleneck."]}, "run_times": ["search over shapes, conformers and spins, with the learned potential OrbMol-v2, 2 runs (26 to 33 atoms): 248 to 251 s each on 16 vCPUs (AMD EPYC).", "ωB97X-D3(BJ) relaxations and vibrations, and single points in four functionals, in PySCF, 2 runs (26 to 33 atoms): 3,839 to 4,586 s each on 16 vCPUs (AMD EPYC).", "search over shapes, conformers and spins, with the learned potential OrbMol-v2, 2 runs (4 to 11 atoms): 13 to 49 s each on 4 vCPUs (AMD EPYC, Intel Xeon).", "ωB97X-D3(BJ) relaxations and vibrations, and single points in four functionals, in PySCF (4 atoms): 68 s on 4 vCPUs (AMD EPYC).", "ωB97X-D3(BJ) relaxations and vibrations, and single points in four functionals, in PySCF (11 atoms): 300 s on 8 vCPUs (AMD EPYC).", "search for a reaction's path, with the learned potential OrbMol-v2 (37 atoms): 2,903 s on 16 vCPUs (AMD EPYC).", "ωB97X-D3(BJ) saddle search and vibrations, and single points in four functionals, in PySCF (37 atoms): 30,147 s on 32 vCPUs (AMD EPYC).", "ωB97X-D3(BJ) single points along a path, in PySCF (37 atoms): 2,877 s on 32 vCPUs (AMD EPYC).", "ωB97X-D3(BJ) relaxation of a complex, its vibrations, and single points in four functionals, in PySCF, 2 runs (37 atoms): 11,125 to 17,494 s each on 32 vCPUs (AMD EPYC)."]}